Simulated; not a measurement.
{"property": "cleavage with guests", "host": "Ru", "host_structure": "hcp", "plane": "(0 0 0 1)", "guest": "H between sites", "coverage": "15.79 per nm², which is 1 in 1 of the plane's own cells", "series": ["The cleavage of hcp Ru on (0 0 0 1), with guests between sites, 1 in 1 cell", "The cleavage of hcp Ru on (0 0 0 1), with H between sites"], "definition": "The guests lie in an ordered sheet at the cut. The work of separation is the energy to part the crystal at a cut, per unit area, and so is the sum of the two new faces' energies. The rigid one moves the two sides apart with no atom relaxed, and the traction is its slope with the opening. The relaxed work's change for each guest is the guest's energy on the new face less that in the crystal, which is the segregation energy in Rice and Wang's theory of embrittlement. A negative one weakens the crystal. The number of guests is fixed, as in a fast fracture, and every cell is neutral. The relaxed work takes them from their lowest form in the crystal to their lowest on a face, and the rigid one parts the crystal as it has relaxed around them. The rigid values are those of one cut. The cut one layer further along, or one that leaves the guests on the other half, can be weaker. Other defects of the same atoms in the crystal, such as a guest on a host atom's site, with that atom pushed out, weren't searched, and may be lower. The z axis is the plane's normal, so a slab's upper face is (0 0 0 1).", "method": "r²SCAN in VASP 6.6.1 (a patched build), on 8 sites that are 17.0 Å thick, in a cell of 2.70 × 2.70 Å at 60°, with about 12.5 Å of vacuum once they're apart. The learned potential PET-MAD ranked the plane's cuts, of which r²SCAN's lowest was taken, and searched the clean faces for a reconstruction in this cell. It then relaxed the guest from a grid over the faces and from just under them, and from the crystal's empty spheres near the cut, in 137 relaxations. r²SCAN relaxed the lowest forms, and every value and structure here is DFT's. In the crystal the plane's lattice and the cell's lean were held, and its height relaxed on the coarser mesh, so the traction at no opening isn't quite zero. The guest was given no moment of its own in its relaxations. In the guest's relaxations, the host's own atoms were given moments only on a face whose clean form has some. Proposed forms in which a layer peels off, or a whole dense plane of a clean face slides onto other sites, were left out, since in a metastable crystal they begin another phase. The slab's middle, with 2 of its atoms, was held as in the crystal. The rest was relaxed on 100 k-points, and the energy is on 289 k-points, with Methfessel–Paxton smearing of 0.16 eV and, where its faces differ, a dipole correction. A relaxation had that only if the slab has a gap and its two vacuum levels differ by over 1 eV. The closed cell has the same points in the plane, and its cut was opened by lengthening its third vector, with fewer points along that as it opens, which can move the curve's tail by up to 3% of the work. All values are from plane waves to 600 eV and the PAW datasets Ru_sv_GW and H_GW. Stresses were corrected for the basis's Pulay stress. Moments, parallel on each face, were tried on any d elements among the atoms that lose bonds. A magnetic state is given if it's over 4 meV lower, so where moments are just setting in, a traction can be too high by a few per cent of the peak. PBEsol, RPBE and r²SCAN+rVV10 repeated the key energies, and the traction at r²SCAN's peak, as single points on its structures, strained to their own lattices, but for r²SCAN+rVV10, which is on r²SCAN's. The other functionals had the starting moments of r²SCAN's magnetic states, and tried no others. Bader's charges are from critic2. Neighbours are listed out to 3.22 Å, or to 1.22 times the nearest one's distance if that is more, and gaps are those on the k-mesh. There is no spin–orbit coupling, zero-point motion or temperature.", "known_errors": "On the cases calculated so far, the main method passed its check against published measurements, most of them taken from abstracts or at second hand: against hydrogen's measured heats of adsorption on metals, less those of solution, the sign was right in 16 of 16. The size was off by 27% (0.19 eV) at the median of 16, and typically 1.3 times the measured one, and the order was right in 96% of the pairs whose measurements differ by over 30%. In a few tests, a finer k-mesh, a thicker slab or single points in a second code, our DFT code, moved a guest's change in the relaxed work by about 0.01 eV, or under 1% of its cell's work. A harder search of 9 random cases moved none by over 0.01 eV. Those forms are included, but a face, or a guest on a site, may have a lower one too. The changes in the rigid work and the traction depend far more on the guest's form, and on how it lies to the cut: with N in AlN, two equally low forms give the first as 0.0 and −1.0 eV. ", "change_in_the_relaxed_work_eV_per_guest": {"r2SCAN": -0.9, "PBEsol": -0.84, "RPBE": -0.83, "r2SCAN+rVV10": -0.89}, "agreement_on_that_change": "The methods agree on the sign. They span 0.07 eV, or 8% of their mean size.", "change_in_the_relaxed_work_percent": {"r2SCAN": -40.4, "PBEsol": -35.8, "RPBE": -42.8, "r2SCAN+rVV10": -35.2}, "change_in_the_rigid_work_eV_per_guest": {"r2SCAN": -0.88, "PBEsol": -0.84, "RPBE": -0.8, "r2SCAN+rVV10": -0.88}, "change_in_the_peak_traction_percent": {"r2SCAN": -23.3, "PBEsol": -19.0, "RPBE": -20.2, "r2SCAN+rVV10": -22.1}, "agreement_on_the_traction's_change": "The methods agree on the sign. They span 4.3 percentage points, or 20% of their mean size.", "relaxed_work_of_separation_J_per_m2": {"with_guests": {"r2SCAN": 3.36, "PBEsol": 3.86, "RPBE": 2.73, "r2SCAN+rVV10": 4.16}, "clean": {"r2SCAN": 5.63, "PBEsol": 6.02, "RPBE": 4.78, "r2SCAN+rVV10": 6.42}}, "peak_traction_GPa": {"with_guests": {"r2SCAN": 29.7, "PBEsol": 33.3, "RPBE": 27.2, "r2SCAN+rVV10": 32.0}, "clean": {"r2SCAN": 38.7, "PBEsol": 41.2, "RPBE": 34.1, "r2SCAN+rVV10": 41.1}}, "cut": {"bonds_broken_in_the_cell": "3 Ru–Ru of 2.64 Å", "outermost_atoms": "1 Ru on both faces", "gap_between_its_atomic_planes_ang": 2.13}, "perfect_crystal_r2SCAN": {"space_group": "P6_3/mmc (194)", "conventional_cell_to_which_the_indices_refer": {"a_ang": 2.704, "c_ang": 4.26, "gamma": 120.0}, "atoms": [{"element": "Ru", "neighbours_ang": "6 Ru at 2.641, 6 Ru at 2.704", "bader_charge_e": 0.0}]}, "guest_in_the_crystal_r2SCAN": {"distance_from_the_cut's_middle_ang": 0.0, "neighbours_ang": "6 Ru at 1.963, 6 H at 2.704", "bader_charge_e": -0.21, "expansion_along_the_normal_on_the_coarser_mesh_ang": 0.18, "that_on_the_finer_mesh_estimated_from_its_remaining_stress_ang": 0.23, "starts_on_the_coarser_mesh": [{"start": "one of the search's", "ended": "as the one given"}, {"start": "one of the search's", "energy_eV": 0.33, "distance_from_the_cut's_middle_ang": 0.43, "neighbours_ang": "1 Ru at 1.767, 3 Ru at 1.806, 6 H at 2.704, 1 Ru at 3.022"}, {"start": "a shake of the best", "energy_eV": 0.0}], "structure": {"cell_ang": [[2.704, 0.0, 0.0], [1.352, 2.342, 0.0], [0.0, 0.0, 17.218]], "atoms_ang": ["Ru -1.364 -0.798 1.153", "Ru -1.364 0.764 3.266", "Ru -1.364 -0.798 5.382", "Ru -1.364 0.764 7.509", "Ru -1.364 -0.798 9.633", "Ru -1.364 0.764 11.760", "Ru -1.364 -0.798 13.876", "Ru -1.364 0.764 15.989", "H -0.012 -4.701 -0.038"]}}, "guest_on_a_face_r2SCAN": {"face": "upper", "height_over_the_host's_outermost_atom_ang": 1.04, "neighbours_ang": "3 Ru at 1.874, 6 H at 2.704", "bader_charge_e": -0.24, "work_function_eV": {"upper_face": 5.03, "lower_face": 5.0}, "starts_on_the_coarser_mesh": [{"start": "one of the search's", "ended": "as the one given"}, {"start": "a shake of the best", "energy_eV": 0.0}], "structure": {"cell_ang": [[2.704, 0.0, 0.0], [1.352, 2.342, 0.0], [0.0, 0.0, 27.4]], "atoms_ang": ["Ru -1.352 -0.781 6.336", "Ru -1.352 0.780 8.377", "Ru -1.352 -0.781 10.516", "Ru -1.352 0.780 12.641", "Ru -1.352 -0.781 14.771", "Ru -1.352 0.780 16.894", "Ru -1.352 -0.781 19.020", "Ru -1.352 0.780 21.121", "H 1.353 2.341 22.158"]}}, "clean_slab_r2SCAN": {"work_function_eV": 5.0, "largest_move_from_the_crystal's_sites_ang": 0.09}, "rigid_opening_with_guests_r2SCAN": {"columns": ["opening_ang", "energy_J_per_m2", "traction_GPa"], "rows": ["0 | 0.0 | 0.96", "0.25 | 0.378 | 25.1", "0.45 | 0.938 | 29.7", "0.65 | 1.52 | 28.1", "0.9 | 2.151 | 22.3", "1.4 | 2.938 | 10.4", "2.2 | 3.388 | 2.91", "apart | 3.595 | –"]}, "rigid_opening_clean_r2SCAN": {"columns": ["opening_ang", "energy_J_per_m2", "traction_GPa"], "rows": ["0 | 0.0 | 0.31", "0.25 | 0.505 | 33.1", "0.45 | 1.229 | 38.5", "0.5 | 1.42 | 38.7", "0.65 | 1.99 | 37.7", "0.9 | 2.877 | 33.4", "1.4 | 4.244 | 21.6", "2.2 | 5.339 | 7.54", "apart | 5.824 | –"]}, "run_times": ["r²SCAN relaxation of the crystal, in VASP (2 atoms): 491 s on 16 vCPUs (AMD EPYC).", "a search of cuts and their faces on the learned potential PET-MAD (8 atoms): 147 s on 16 vCPUs (AMD EPYC).", "r²SCAN relaxation of a slab, in VASP, 3 runs (8 to 9 atoms): 149 to 353 s each on 16 vCPUs (AMD EPYC, Intel Xeon).", "r²SCAN trial of moments, in VASP (8 atoms): 485 s on 16 vCPUs (AMD EPYC).", "r²SCAN relaxation of a slab, from a shake, in VASP, 2 runs (8 to 9 atoms): 817 to 2,480 s each on 16 vCPUs (AMD EPYC, Intel Xeon).", "a search of faces in a wider cell on the learned potential PET-MAD (8 atoms): 88 s on 16 vCPUs (AMD EPYC).", "a search of a guest's sites on the learned potential PET-MAD (8 atoms): 30 s on 16 vCPUs (Intel Xeon).", "r²SCAN single point of the closed cell, in VASP, 3 runs (8 to 9 atoms): 122 to 189 s each on 16 vCPUs (AMD EPYC, Intel Xeon).", "r²SCAN single point of a slab, in VASP, 4 runs (8 to 9 atoms): 222 to 571 s each on 16 vCPUs (AMD EPYC).", "r²SCAN single point of a partly opened cut, in VASP, 13 runs (8 to 9 atoms): 146 to 285 s each on 16 vCPUs (AMD EPYC, Intel Xeon).", "PBEsol relaxation of the crystal, in VASP (2 atoms): 73 s on 16 vCPUs (AMD EPYC).", "PBEsol single point of the closed cell, in VASP, 2 runs (8 to 9 atoms): 53 to 90 s each on 16 vCPUs (AMD EPYC, Intel Xeon).", "PBEsol single point of a slab, in VASP, 4 runs (8 to 9 atoms): 94 to 204 s each on 16 vCPUs (AMD EPYC).", "PBEsol single point of a partly opened cut, in VASP, 2 runs (8 to 9 atoms): 116 to 119 s each on 16 vCPUs (AMD EPYC).", "RPBE relaxation of the crystal, in VASP (2 atoms): 80 s on 16 vCPUs (AMD EPYC).", "RPBE single point of the closed cell, in VASP, 2 runs (8 to 9 atoms): 99 to 126 s each on 16 vCPUs (AMD EPYC, Intel Xeon).", "RPBE single point of a slab, in VASP, 4 runs (8 to 9 atoms): 101 to 190 s each on 16 vCPUs (AMD EPYC, Intel Xeon).", "RPBE single point of a partly opened cut, in VASP, 2 runs (8 to 9 atoms): 65 to 177 s each on 16 vCPUs (AMD EPYC, Intel Xeon).", "r²SCAN+rVV10 single point of the closed cell, in VASP, 2 runs (8 to 9 atoms): 157 to 193 s each on 16 vCPUs (AMD EPYC, Intel Xeon).", "r²SCAN+rVV10 single point of a slab, in VASP, 4 runs (8 to 9 atoms): 227 to 330 s each on 16 vCPUs (AMD EPYC).", "r²SCAN+rVV10 single point of a partly opened cut, in VASP, 2 runs (8 to 9 atoms): 210 to 249 s each on 16 vCPUs (AMD EPYC, Intel Xeon).", "a search of a guest's sites under the faces on the learned potential PET-MAD (8 atoms): 23 s on 16 vCPUs (Intel Xeon).", "a search of a guest's sites in the crystal on the learned potential PET-MAD (8 atoms): 33 s on 16 vCPUs (Intel Xeon).", "r²SCAN relaxation of the crystal with its guest, in VASP, 2 runs (9 atoms): 303 to 403 s each on 16 vCPUs (AMD EPYC, Intel Xeon).", "r²SCAN relaxation of the crystal with its guest, from a shake, in VASP (9 atoms): 2,614 s on 16 vCPUs (AMD EPYC)."]}